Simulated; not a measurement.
{"property": "segregation of a dopant, solute or vacancy to a planar fault", "host": "NiAl", "host_structure": "B2", "fault": "antiphase boundary on (1 1 0), with a shift of 1/2[1 -1 1]", "guest": "Al on a site of Ni", "series": ["Guests on sites of Ni at the antiphase boundary on (1 1 0), with a shift of 1/2[1 -1 1] in B2 NiAl"], "definition": "A segregation energy is that of the cell with the guest at a site, less that with it at the reference, 11.2 Å from the fault's middle. A negative one means that the fault binds the guest. As the clean fault relaxed, its two sides moved 0.8 Å sideways from the ideal structure's.", "method": "r²SCAN, with plane waves and PAW, in a fixed periodic cell of 144 sites, in which the faults lie 24 Å apart and the guest 8.1 Å from its images. The learned potential PET-MAD, which knows no charge, relaxed 15 starts, with the guest or its neighbours pushed off each site. r²SCAN relaxed every atom, from each ideal site, keeping each start's symmetry. The plane waves faded out smoothly about a cutoff of 480 eV, with Gaussian smearing of 0.2 eV, and energies are taken to zero width. It was relaxed on 3×3×1 k-points, and its energy is on 9×8×2. The DFT code's search for lower electronic states ran on each final structure, on the coarser mesh, and included magnetic ones. PBEsol and RPBE repeated the main sites as single points on r²SCAN's structures, at 360 and 360 eV. The structures were scaled by 0.999 for PBEsol and 1.018 for RPBE, which brings the pure host to that functional's own volume. There is no spin–orbit coupling, and no vibration or temperature. Neighbours are listed out to 3.03 Å, or to 1.22 times the nearest one's distance if that is more.", "known_errors": "These segregation energies haven't been checked against measurements. Wider or longer cells, or denser k-meshes, moved the energies of ten substitutional solutes in nonmagnetic elemental metals by 0.005 eV (5%) on average, and at most by 0.02. Larger cells weren't tried in compounds. A search with three times the starts and no symmetry changed one of 13 cases drawn at random, none of them an interstitial, by over 0.01 eV. That was Ni in TiN, by 0.06, which can leave its site in several directions. A metal's expansion is an estimate, corrected by the finer mesh's stress and a guessed stiffness, and can differ by 0.05 Å from its relaxed structure's.", "segregation_energy_on_the_site_nearest_the_fault's_middle_eV": {"r2SCAN": -0.556, "PBEsol": -0.558, "RPBE": -0.505}, "agreement": "The methods agree on the sign. They span 0.053, or 10% of their mean size.", "sites": [{"height_ang": -1.04, "segregation_energy_eV": {"r2SCAN": -0.556, "PBEsol": -0.558, "RPBE": -0.505}, "r2SCAN": {"without_the_guest": {"neighbours_ang": "2 Al at 2.468, 2 Al at 2.477, 2 Al at 2.484, 1 Al at 2.497, 2 Ni at 2.673, 4 Ni at 2.864", "bader_charge_e": -1.8}, "neighbours_ang": "2 Ni at 2.469, 2 Al at 2.566, 1 Al at 2.589, 2 Al at 2.662, 2 Al at 2.681, 2 Ni at 2.787, 1 Ni at 2.826, 1 Ni at 3.014", "move_off_the_site_ang": 0.19, "segregation_on_the_coarser_mesh_eV": -0.547}}, {"height_ang": -3.07, "segregation_energy_eV": {"r2SCAN": 0.1, "PBEsol": 0.101, "RPBE": 0.088}, "r2SCAN": {"without_the_guest": {"neighbours_ang": "2 Al at 2.449, 6 Al at 2.480, 1 Ni at 2.835, 4 Ni at 2.864, 1 Ni at 2.874", "bader_charge_e": -2.0}, "neighbours_ang": "2 Al at 2.572, 6 Al at 2.587, 3 Ni at 2.787, 2 Ni at 2.807, 1 Ni at 2.825", "move_off_the_site_ang": 0.02, "bader_charge_e": -0.04, "segregation_on_the_coarser_mesh_eV": 0.078}}, {"height_ang": -5.08, "segregation_energy_eV": {"r2SCAN": -0.038}, "r2SCAN": {"without_the_guest": {"neighbours_ang": "2 Al at 2.476, 6 Al at 2.484, 1 Ni at 2.835, 2 Ni at 2.864, 3 Ni at 2.874", "bader_charge_e": -1.92}, "neighbours_ang": "4 Al at 2.591, 2 Al at 2.598, 2 Al at 2.603, 2 Ni at 2.777, 1 Ni at 2.788, 1 Ni at 2.798, 1 Ni at 2.817, 1 Ni at 2.822", "move_off_the_site_ang": 0.01, "bader_charge_e": 0.05, "segregation_on_the_coarser_mesh_eV": -0.054}}, {"height_ang": -9.14, "segregation_energy_eV": {"r2SCAN": 0.0}, "r2SCAN": {"without_the_guest": {"neighbours_ang": "8 Al at 2.481, 1 Ni at 2.856, 5 Ni at 2.864", "bader_charge_e": -1.93}, "neighbours_ang": "4 Al at 2.591, 4 Al at 2.600, 2 Ni at 2.781, 1 Ni at 2.792, 1 Ni at 2.798, 2 Ni at 2.807", "move_off_the_site_ang": 0.0, "bader_charge_e": 0.04, "segregation_on_the_coarser_mesh_eV": 0.003}}, {"height_ang": -11.16, "role": "the reference", "stands_at_eV": 0.0, "r2SCAN": {"without_the_guest": {"neighbours_ang": "8 Al at 2.480, 6 Ni at 2.864", "bader_charge_e": -1.94}, "neighbours_ang": "4 Al at 2.591, 4 Al at 2.598, 2 Ni at 2.779, 3 Ni at 2.804, 1 Ni at 2.809", "move_off_the_site_ang": 0.0, "bader_charge_e": 0.02}}], "relaxation_volume_at_the_reference_from_the_cell's_pressure_r2SCAN_ang3": 6.6, "clean_fault_r2SCAN": {"energy_mJ_per_m2": 550, "expansion_along_the_normal_ang": 0.09, "volume_for_each_site_ang3": 11.79}, "perfect_crystal_r2SCAN": {"space_group": "Pm-3m (221)", "unstrained_cell_to_which_the_indices_refer": {"a_ang": 2.864, "b_ang": 2.864, "c_ang": 2.864, "alpha": 90.0, "beta": 90.0, "gamma": 90.0}, "bulk_modulus_at_fixed_shape_and_sites_GPa": 176}, "structures_r2SCAN": {"about": "The atoms are those nearest the guest, in Å from it, with z along the fault's normal.", "cell_ang": [[0.0, 8.1, 0.0], [-8.592, 0.0, 0.0], [-1.432, -2.842, 24.389]], "at_a_height_of_-1.04_ang": ["Al 0.000 0.000 0.000", "Ni 1.398 -0.629 1.936", "Ni -1.397 -0.630 1.936", "Al 1.528 -2.052 -0.199", "Al -1.527 -2.052 -0.198", "Al 0.001 1.489 2.118", "Al 1.465 2.216 -0.181", "Al -1.465 2.216 -0.181", "Al 1.472 0.104 -2.238", "Al -1.473 0.104 -2.239", "Ni -2.779 0.105 -0.161", "Ni 2.780 0.106 -0.162", "Ni -0.001 -1.884 -2.107", "Ni 0.000 2.112 -2.151", "Al 0.001 -2.660 2.008", "Al -2.845 1.385 2.016", "Al 2.847 1.385 2.016", "Ni 0.001 -3.943 -0.161", "Al 0.001 -0.631 3.983", "Ni -2.882 -1.922 -2.198", "Ni 2.884 -1.922 -2.199", "Ni 2.870 2.121 -2.166", "Ni -2.870 2.121 -2.167", "Ni -0.001 0.132 -4.199", "Ni 1.449 3.451 1.976", "Ni -1.448 3.451 1.976", "Al -2.888 -2.660 2.024", "Al 2.890 -2.659 2.024", "Ni -1.448 1.393 4.030", "Ni 1.449 1.393 4.030"], "at_the_reference": ["Al 0.000 0.000 0.000", "Al 1.496 -2.115 -0.001", "Al 1.497 2.114 0.000", "Al -1.497 -2.115 -0.001", "Al -1.498 2.114 0.000", "Al 1.494 -0.001 2.124", "Al -1.495 -0.002 2.124", "Al 1.495 -0.001 -2.125", "Al -1.495 -0.001 -2.125", "Ni 2.779 0.000 0.003", "Ni -2.780 0.000 0.002", "Ni 0.000 1.981 1.983", "Ni 0.000 1.981 -1.982", "Ni -0.001 -1.986 1.982", "Ni 0.000 -1.986 -1.987", "Ni -0.001 -4.050 0.003", "Ni 2.878 2.026 2.038", "Ni -2.880 2.026 2.038", "Ni 2.878 2.029 -2.039", "Ni -2.878 2.028 -2.039", "Ni 2.878 -2.032 2.038", "Ni 2.879 -2.031 -2.040", "Ni -2.879 -2.031 -2.039", "Ni -2.879 -2.033 2.038", "Ni -0.001 0.003 4.072", "Ni 0.000 0.001 -4.079"]}, "run_times": ["r²SCAN relaxation of the perfect crystal, in the DFT code (2 atoms): 16 s on 8 vCPUs (AMD EPYC).", "a search of a boundary's structures on the learned potential PET-MAD (24 atoms): 40 s on 16 vCPUs (AMD EPYC).", "r²SCAN relaxation of a fault, with single points of it and of the perfect crystal, in the DFT code (24 atoms): 543 s on 16 vCPUs (AMD EPYC).", "a search of a guest's sites and forms on the learned potential PET-MAD (144 atoms): 68 s on 16 vCPUs (AMD EPYC).", "r²SCAN runs of the wide cell without a guest, in the DFT code, 2 runs (144 atoms): 316 to 497 s each on 16 vCPUs (AMD EPYC).", "r²SCAN relaxation and single point of a guest at one site, in the DFT code, 5 runs (144 atoms): 755 to 905 s each on 32 vCPUs (AMD EPYC, Intel Xeon).", "PBEsol search for the perfect crystal's volume, in the DFT code (2 atoms): 5 s on 8 vCPUs (AMD EPYC).", "PBEsol single points on r²SCAN's structures, in the DFT code, 3 runs (144 atoms): 517 to 735 s each on 16 vCPUs (AMD EPYC, Intel Xeon).", "RPBE search for the perfect crystal's volume, in the DFT code (2 atoms): 7 s on 8 vCPUs (AMD EPYC).", "RPBE single points on r²SCAN's structures, in the DFT code, 3 runs (144 atoms): 670 to 708 s each on 16 vCPUs (AMD EPYC)."]}